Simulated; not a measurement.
{"what": "One Ar atom of 50 eV hits bare Cu(111), after adding 9.1 Cl per nm², along the normal, as an ion from a plasma would", "aimed_at": "a point 0.1 Å from the middle of the widest gap between the top atoms", "series": "Other records change one of the energy, the projectile, the angle, the aim and the surface.", "method": "Born–Oppenheimer dynamics on r²SCAN forces from plane-wave PAW DFT in VASP, at a cutoff of 400 eV, with the PAW files Cu, Cl_h and Ar_GW, the Γ point, Gaussian smearing of 0.2 eV and no dipole correction. Our script moved the atoms by velocity Verlet, with a varying time step. The slab was relaxed in r²SCAN, to forces of 0.04 eV/Å, and starts at rest, with no thermal or zero-point motion. The Ar arrives as a neutral atom with 50 eV far from the surface, and stands for an ion that has been neutralised on its way in. The atoms at the slab's back are on weak springs, with friction and a mass of at least 16 daltons, so that they take up the shock as a deep solid would. Atoms over 5.6 Å to the side of the first contact have a weaker friction, which takes up what would have spread sideways, unless the projectile has touched them or they're off their sites. Spin-polarised states are tried as atoms come loose, but only for H and for those with two or more unpaired electrons when free, and not always for fast ones, which can be taken out from 1 Å beyond a bond's length. If a trial's state is lower, and the atom or group that gains the moment is loose, that gets the difference back as motion, having been pulled back by too high a state. Otherwise the difference is lost. Whatever comes clear of the slab is taken out of the cell, and its energy is corrected for the rest of its way by calculating it and the slab apart. The run ends 60 fs after the last atom had 1 eV or was on its way out, or at a limit of time or steps. It goes on for up to 510 fs after the hardest collision while a halogen, or a projectile heavier than He, is driven in and most of the energy is potential, since it may then rebound. If a bond has changed, an atom other than H is over 2 Å from its place, or the slab has gained or lost an atom, it's then relaxed with its back held, which is a sudden quench.", "surface": "The slab was cut from the bulk crystal, with 5 atomic layers. The lowest 2 are held at the bulk's places. The modified layer is the lowest of 12,209 structures that a search on learned potentials tried, of which r²SCAN+rVV10 in our DFT code relaxed and ranked the best. It needn't be the form that a plasma leaves. For this impact it was repeated sideways, to 3 times the area. The cell is Cu₁₈₀Cl₁₈, over 198 Å², and 10.1 Å thick. Here only 36 atoms count as its back, and the rest are free. Before the impact, as judged by distance, 18 of the cell's 18 Cl atoms are already bonded to the host.", "known_errors": "This is one trajectory, and no yield or mean. The first collision changes smoothly with the aim and the energy, but what leaves and what damage stays can change wholly with a shift of a few tenths of an Å, as a real surface's vibrations would bring. The surface is undamaged, where one under a plasma is soon disordered. The electrons stay in their ground state, so an ion's neutralisation energy and any heating of the electrons are left out. Along the part of its path that lies no more than 1 Å outside the slab, Lindhard and Scharff's formula puts the projectile's loss to them at 3.4 eV (7% of its energy), which is only a rough guide for so slow an atom. The usual cells' sizes and frictions were tested with the learned potential NEP89 and a ZBL repulsion, on 780 impacts of Ar at 25 to 75 eV on 13 surfaces, against cells of about 800 to 1,500 atoms, which for the amorphous ones were wider but no deeper. The projectile's fate was the same in 97%, and the energy that it kept differed by a mean 0.4% of the impact's. Where either cell lost an atom off its top, both lost as many in about 70%. The counts of broken bonds differed by 28% of their mean. This sort of impact hasn't been checked against measurements.", "doubts": ["Some of these results are doubtful; see the notes after them."], "depths": "Depths count down from the host's top, which is the highest atom of its own elements in the slab at rest, outside any loose molecule, and are negative above that. Bonds are judged by distance.", "first_atoms_near_the_line_of_flight_in_r²SCAN": [{"atom": "Cu", "depth_Å": 0.5, "off_the_line_by_Å": 0.09, "bonded_to": "9 Cu", "its_shortest_bond_Å": 2.45, "Bader_charge_e": 0.06}, {"atom": "Cu", "depth_Å": 2.46, "off_the_line_by_Å": 1.39, "bonded_to": "12 Cu", "its_shortest_bond_Å": 2.45, "Bader_charge_e": 0.02}, {"atom": "Cu", "depth_Å": 2.46, "off_the_line_by_Å": 1.5, "bonded_to": "12 Cu", "its_shortest_bond_Å": 2.45, "Bader_charge_e": 0.02}, {"atom": "Cu", "depth_Å": 2.46, "off_the_line_by_Å": 1.55, "bonded_to": "12 Cu", "its_shortest_bond_Å": 2.45, "Bader_charge_e": 0.02}], "outcome_in_r²SCAN": "The Ar is reflected, and keeps 5.20 eV (10.4% of its energy). Nothing else leaves within 167 fs. Once relaxed, atoms of the slab that have moved by over 1 Å: 2 Cu (the deepest began 4.5 Å beneath the host's top). The furthest move is 3.43 Å. Bonds between its remaining atoms that are broken: 10 Cu–Cu. New ones: 8 Cu–Cu (2.09 to 2.68 Å).", "the_trajectory_in_r²SCAN": {"fs": 167, "steps": 81, "the_projectile's_greatest_depth_Å": -0.56, "its_closest_approaches_Å": {"Cl": 2.91, "Cu": 1.22}, "what_came_clear": [{"what": "Ar", "through": "the top", "clear_after_fs": 106, "kinetic_energy_far_away_eV": 5.2, "degrees_from_the_normal": 4, "turned_by_degrees": 176, "cost_of_the_rest_of_its_way_when_taken_out_eV": 0.03}], "greatest_kinetic_energy_of_one_of_the_slab's_atoms_eV": {"Cu": {"in_the_trajectory": 40.07, "from_a_head-on_collision_of_two_free_atoms": 47.4}, "Cl": {"in_the_trajectory": 0.14, "from_a_head-on_collision_of_two_free_atoms": 49.82}}, "where_the_energy_is_at_the_end_eV": {"the_motion_of_all_that_left": 5.2, "the_motion_of_all_that_stayed": 14.41, "potential_energy": 19.46, "taken_up_by_friction": 11.53, "lost_by_the_total's_error": -0.6}, "some_steps": {"columns": ["fs", "the projectile's depth, Å", "its kinetic energy, eV", "its nearest atom, Å", "the slab's kinetic energy, eV", "the potential energy, eV"], "rows": [[0.8, -3.49, 50.06, "Cl 3.73", 0.0, -0.06], [5.0, -2.84, 50.02, "Cu 3.34", 0.0, -0.03], [9.2, -2.19, 49.81, "Cu 2.69", 0.0, 0.17], [13.4, -1.54, 48.78, "Cu 2.04", 0.0, 1.18], [17.8, -0.9, 35.4, "Cu 1.42", 0.6, 13.8], [20.9, -0.6, 5.26, "Cu 1.22", 12.93, 32.27], [31.4, -0.85, 4.19, "Cu 2.56", 33.26, 12.87], [45.6, -1.5, 4.73, "Cu 2.89", 36.81, 8.72], [59.4, -2.15, 4.9, "Cl 2.95", 22.36, 23.31], [72.6, -2.8, 5.11, "Cl 3.15", 28.27, 17.06], [85.7, -3.45, 5.22, "Cl 3.48", 21.9, 23.33], [98.6, -4.1, 5.23, "Cl 3.88", 19.12, 25.38], [140.0, null, null, null, 14.86, 23.23]]}}, "the_hardest_collision": {"about": "The step with the greatest force on the projectile, before anything had left. Its potential energy counts from the slab at rest and the projectile far away, and is a single point in each method on r²SCAN's structures. ", "fs": 20.9, "depth_Å": -0.6, "nearest_atom": "Cu", "distance_Å": 1.22, "r²SCAN_force_eV_per_Å": 136.7, "the_projectile's_kinetic_energy_eV": 5.26, "potential_energy_eV": {"r²SCAN": 32.27, "r²SCAN+rVV10": 32.01, "PBEsol": 31.44, "RPBE": 33.46}, "the_methods'_spread": "2.02 eV, which is 4% of the impact's energy"}, "afterwards": {"about": "The slab was relaxed in r²SCAN to forces of 0.07 eV/Å, which can leave a few tenths of an eV of strain. The lasting energy is that of this slab, and of each atom or group that was taken out, relaxed and at rest, over the untouched slab's and the free projectile's. The other methods' are single points on r²SCAN's structures. One k-point couples the damage to its periodic images, so each method's value includes +0.20 eV, by which a shifted 2×2 mesh changes r²SCAN's on the same structures.", "lasting_energy_eV (negative is downhill)": {"r²SCAN": 4.28, "r²SCAN+rVV10": 4.33, "PBEsol": 4.3, "RPBE": 4.58}, "methods_on_its_sign": "they agree", "starting_places_with_no_like_atom_within_1_Å": "2 Cu", "the_furthest_moves_of_over_1_Å": ["Cu from -0.09 -0.03 -0.50 to -0.66 -0.08 -3.88", "Cu from -1.54 -0.02 -4.49 to -2.47 0.01 -4.92"]}, "starting_structure": {"about": "36 atoms at and beneath the first contact, relaxed in r²SCAN. All places are in Cartesian Å, with x and y from the aim, and z from the host's top. The line of flight crosses x = y = 0 at z = 0.00.", "cell": [[13.081, 7.553, 0.0], [-13.081, 7.553, 0.0], [0.0, 0.0, 24.1]], "atoms": ["Cl 3.01 -1.08 1.57", "Cl -0.74 3.19 1.57", "Cl -2.56 -2.19 1.56", "Cl 2.38 2.14 1.54", "Cl 0.54 -3.25 1.54", "Cl -3.21 1.03 1.54", "Cu 4.26 -2.54 0.00", "Cu 4.26 2.49 -0.08", "Cu 2.09 -3.79 -0.22", "Cu -4.44 -0.04 -0.23", "Cu 4.27 -0.03 -0.23", "Cu 2.08 3.74 -0.23", "Cu -2.28 3.76 -0.23", "Cu -2.29 -3.81 -0.23", "Cu 2.04 -1.28 -0.41", "Cu -0.08 2.44 -0.41", "Cu -2.24 -1.26 -0.42", "Cu 2.05 1.19 -0.42", "Cu -0.11 -2.51 -0.43", "Cu -2.22 1.22 -0.42", "Cu -0.09 -0.03 -0.50", "Cu 3.59 -1.29 -2.32", "Cu -0.84 3.78 -2.32", "Cu -3.03 -2.58 -2.32", "Cu 3.58 1.23 -2.35", "Cu -3.02 2.52 -2.34", "Cu -0.84 -3.84 -2.35", "Cu -3.00 -0.03 -2.41", "Cu 1.36 2.48 -2.41", "Cu 1.37 -2.54 -2.41", "Cu 1.39 -0.03 -2.46", "Cu -0.83 1.25 -2.46", "Cu -0.83 -1.30 -2.46", "Cu 0.64 1.23 -4.48", "Cu 0.63 -1.28 -4.48", "Cu -1.54 -0.02 -4.49"]}, "notes_on_the_results": {"doubts": ["The cell's close-packed rows meet their own images within 22 Å, so chains of collisions along them can meet, and throw off or displace atoms that a wide surface would keep."]}, "run_times": ["r²SCAN relaxation in VASP (198 atoms): 5,677 s on 32 vCPUs (Intel Xeon).", "single points of a free atom or molecule in VASP, in several spin states (r²SCAN) (1 atoms): 32 s on 16 vCPUs (AMD EPYC).", "a leg of a r²SCAN trajectory in VASP, 3 runs (199 atoms): 6,521 to 13,354 s each on 32 vCPUs (AMD EPYC).", "r²SCAN relaxation in VASP, after an impact (198 atoms): 9,350 s on 32 vCPUs (Intel Xeon).", "single points in VASP (r²SCAN, r²SCAN+rVV10, PBEsol, RPBE), 3 runs (198 to 199 atoms): 2,045 to 3,278 s each on 32 vCPUs (AMD EPYC, Intel Xeon).", "single points of a free atom or molecule in VASP, in several spin states (r²SCAN, r²SCAN+rVV10, PBEsol, RPBE) (1 atoms): 54 s on 16 vCPUs (AMD EPYC).", "single point in VASP (r²SCAN), 2 runs (198 atoms): 4,642 to 9,193 s each on 32 vCPUs (AMD EPYC, Intel Xeon).", "r²SCAN single point in VASP, with Bader's charges by critic2 (198 atoms): 3,346 s on 32 vCPUs (AMD EPYC)."]}